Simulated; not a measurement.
{"material": "One layer of PtS₂ on one polar layer of α-In₂Se₃-type Ga₂S₃, in both of its polarities", "series": ["One layer of a semiconductor on one of α-In₂Se₃-type Ga₂S₃: the semiconductor, and with it the polar layer's strain changes", "One layer of PtS₂ on one polar layer: the polar layer, and with it that layer's strain changes"], "method": "Plane-wave PAW DFT in VASP, with static nuclei and a dipole correction, for a free-standing stack. It's relaxed in r²SCAN+rVV10 at 480 eV and 12×12 k-points, and again in each of rev-vdW-DF2 and optB86b-vdW, on that method's own lattice. The cell has 1×1 of the semiconductor, on its own lattice, over 1×1 of the polar layer, which is strained to fit it. Their lattices are 0° apart. HSE06-D3(BJ) gives single points on the r²SCAN+rVV10 structures, at 350 eV and 9×9 k-points. Levels are generalised Kohn–Sham ones, on the mesh and the lines of symmetry, or for HSE06 on its mesh and at the main method's edges and valleys. Spin–orbit coupling is left out unless it's named, and starts with spin were tried in r²SCAN+rVV10. Each layer's type of structure is assumed, and it may never have been made in that form. In each polarity, every registry in which the layers share a threefold axis was roughly relaxed in rev-vdW-DF2, with the semiconductor as it is and turned by 60°, and all methods take the lowest. No lower symmetry was tried. The FFT grids are set by hand, so that compared runs share them, and VASP warns wherever one is under its accurate size.", "definitions": "The binding energy is against the layers alone on the same lattice, per area of one interface, and a spacing is between the facing planes of atoms. The potential's step is the electrostatic potential in the vacuum above less that below, and so is positive where the dipole points up. An electron's vacuum level is that much higher below than above. The polarisation is the dipole per area, which is ε₀ times the step. The moved electrons are those that cross the middle of a gap as the layers are put together. A layer's edge is its highest filled or lowest empty state that lies mostly on its atoms, and is null if under 70% of that state does, if it may be a nearly free state, if the filled and empty bands cross, or if none was among the calculated bands.", "known_errors": ["These junctions weren't checked against measurements. The polar layer's strain moves its band edges, and a real junction would have a moiré in its place.", "These methods' gaps, HSE06's included, are usually under a free layer's quasiparticle gap, so they can close the gap, and move charge across it, where a real junction wouldn't."], "layers_from_the_bottom": [{"layer": "α-In₂Se₃-type Ga₂S₃", "structure": "of α-In₂Se₃'s type", "r²SCAN+rVV10": {"own_lattice_constant_A": 3.593, "strain_percent": -1.82, "size_of_its_own_step_V": 1.647}}, {"layer": "PtS₂", "structure": "octahedral (T)", "r²SCAN+rVV10": {"own_lattice_constant_A": 3.527, "strain_percent": 0.0, "size_of_its_own_step_V": 0.0}}], "polarities": {"its dipole towards the semiconductor, which lies on its fourfold side": {"binding_energy_meV_per_A2": {"r²SCAN+rVV10": 17.27}, "spacing_A": {"r²SCAN+rVV10": 3.07, "rev-vdW-DF2": 2.95, "optB86b-vdW": 2.96}, "potential's_step_V": {"r²SCAN+rVV10": 1.439, "rev-vdW-DF2": 1.208, "optB86b-vdW": 1.231, "HSE06-D3(BJ)": 1.564}, "electrons_moved_up_to_the_semiconductor_1e12_per_cm2": {"r²SCAN+rVV10": [5.77]}, "gap_eV": {"r²SCAN+rVV10": 0.965, "rev-vdW-DF2": 0.834, "rev-vdW-DF2 with spin–orbit coupling": 0.836, "optB86b-vdW": 0.841, "HSE06": 1.465}, "valence_and_conduction_edges_against_the_vacuum_above_eV": {"r²SCAN+rVV10": [-5.587, -4.622], "rev-vdW-DF2": [-5.618, -4.784], "rev-vdW-DF2 with spin–orbit coupling": [-5.61, -4.774], "optB86b-vdW": [-5.567, -4.726], "HSE06": [-5.812, -4.346]}, "their_places": {"r²SCAN+rVV10": ["0.27 of the way from Γ to M, with 100% and 0% on the layers from the bottom", "0.46 of the way from Γ to M, with 2% and 98% on the layers from the bottom"], "rev-vdW-DF2 with spin–orbit coupling": ["0.27 of the way from Γ to M, with 100% and 0% on the layers from the bottom", "0.46 of the way from Γ to M, with 3% and 97% on the layers from the bottom"], "HSE06": ["0.27 of the way from Γ to M, with 100% and 0% on the layers from the bottom", "0.46 of the way from Γ to M, with 2% and 98% on the layers from the bottom"]}, "alignment": {"r²SCAN+rVV10": "staggered, with the valence edge on the polar layer and the conduction edge on the semiconductor", "rev-vdW-DF2": "staggered, with the valence edge on the polar layer and the conduction edge on the semiconductor", "rev-vdW-DF2 with spin–orbit coupling": "staggered, with the valence edge on the polar layer and the conduction edge on the semiconductor", "optB86b-vdW": "staggered, with the valence edge on the polar layer and the conduction edge on the semiconductor", "HSE06": "staggered, with the valence edge on the polar layer and the conduction edge on the semiconductor"}, "semiconductor's_valence_and_conduction_edges_over_the_polar_layer's_eV": {"r²SCAN+rVV10": [null, -1.127], "rev-vdW-DF2": [-0.75, null], "rev-vdW-DF2 with spin–orbit coupling": [-0.708, -0.859], "optB86b-vdW": [-0.762, -0.883], "HSE06": [null, -1.199]}, "semiconductor's_edges_against_the_vacuum_below_the_polar_layer_eV": {"r²SCAN+rVV10": [null, -6.061], "rev-vdW-DF2": [-7.576, -5.992], "rev-vdW-DF2 with spin–orbit coupling": [-7.532, -5.989], "optB86b-vdW": [-7.56, -5.957], "HSE06": [null, -5.91]}}, "its dipole away from the semiconductor, which lies on its sixfold side": {"binding_energy_meV_per_A2": {"r²SCAN+rVV10": 17.98}, "spacing_A": {"r²SCAN+rVV10": 3.03, "rev-vdW-DF2": 2.89, "optB86b-vdW": 2.91}, "potential's_step_V": {"r²SCAN+rVV10": -1.777, "rev-vdW-DF2": -1.602, "optB86b-vdW": -1.605, "HSE06-D3(BJ)": -1.832}, "electrons_moved_up_to_the_semiconductor_1e12_per_cm2": {"r²SCAN+rVV10": [4.05]}, "gap_eV": {"r²SCAN+rVV10": 1.486, "rev-vdW-DF2": 1.114, "rev-vdW-DF2 with spin–orbit coupling": 1.031, "optB86b-vdW": 1.142, "HSE06": 2.105}, "valence_and_conduction_edges_against_the_vacuum_above_eV": {"r²SCAN+rVV10": [-6.547, -5.06], "rev-vdW-DF2": [-6.396, -5.282], "rev-vdW-DF2 with spin–orbit coupling": [-6.304, -5.273], "optB86b-vdW": [-6.364, -5.222], "HSE06": [-6.922, -4.817]}, "their_places": {"r²SCAN+rVV10": ["0.27 of the way from Γ to K, with 11% and 89% on the layers from the bottom", "M, with 97% and 3% on the layers from the bottom"], "rev-vdW-DF2 with spin–orbit coupling": ["0.33 of the way from Γ to K, with 13% and 87% on the layers from the bottom", "M, with 95% and 5% on the layers from the bottom"], "HSE06": ["0.27 of the way from Γ to K, with 14% and 86% on the layers from the bottom", "M, with 97% and 3% on the layers from the bottom"]}, "alignment": {"r²SCAN+rVV10": "staggered, with the valence edge on the semiconductor and the conduction edge on the polar layer", "rev-vdW-DF2": "staggered, with the valence edge on the semiconductor and the conduction edge on the polar layer", "rev-vdW-DF2 with spin–orbit coupling": "staggered, with the valence edge on the semiconductor and the conduction edge on the polar layer", "optB86b-vdW": "staggered, with the valence edge on the semiconductor and the conduction edge on the polar layer", "HSE06": "staggered, with the valence edge on the semiconductor and the conduction edge on the polar layer"}, "semiconductor's_valence_and_conduction_edges_over_the_polar_layer's_eV": {"r²SCAN+rVV10": [0.636, 0.434], "rev-vdW-DF2": [0.609, 0.483], "rev-vdW-DF2 with spin–orbit coupling": [0.695, 0.484], "optB86b-vdW": [0.603, 0.482], "HSE06": [0.591, 0.464]}, "semiconductor's_edges_against_the_vacuum_below_the_polar_layer_eV": {"r²SCAN+rVV10": [-4.769, -2.85], "rev-vdW-DF2": [-4.794, -3.197], "rev-vdW-DF2 with spin–orbit coupling": [-4.711, -3.196], "optB86b-vdW": [-4.759, -3.135], "HSE06": [-5.09, -2.52]}}}, "changes_as_the_dipole_turns_towards_the_semiconductor": {"energy_meV_per_A2": {"r²SCAN+rVV10": 0.71, "rev-vdW-DF2": 1.06, "optB86b-vdW": 0.93, "HSE06-D3(BJ)": 1.01}, "methods_agree_on_the_lower_polarity": "yes", "potential's_step_V": {"r²SCAN+rVV10": 3.216, "rev-vdW-DF2": 2.81, "optB86b-vdW": 2.836, "HSE06-D3(BJ)": 3.396}, "mean_electrostatic_potential_at_the_semiconductor's_atoms_over_the_polar_layer's_V": {"r²SCAN+rVV10": 1.577, "rev-vdW-DF2": 1.358, "rev-vdW-DF2 with spin–orbit coupling": 1.357, "optB86b-vdW": 1.373, "HSE06": 1.68}, "semiconductor's_valence_edge_over_the_polar_layer's_eV": {"rev-vdW-DF2": -1.359, "rev-vdW-DF2 with spin–orbit coupling": -1.402, "optB86b-vdW": -1.365, "methods_agree_on_the_sign": "yes"}, "semiconductor's_conduction_edge_over_the_polar_layer's_eV": {"r²SCAN+rVV10": -1.561, "rev-vdW-DF2 with spin–orbit coupling": -1.343, "optB86b-vdW": -1.365, "HSE06": -1.663, "methods_agree_on_the_sign": "yes"}}, "r²SCAN+rVV10_structure_with_the_dipole_towards_the_semiconductor": {"cell_A": [[3.0547, -1.7636, 0.0], [3.0547, 1.7636, 0.0], [0.0, 0.0, 26.0]], "fractional_positions": {"S": "0.3333 0.3333 0.2790; 0.6667 0.6667 0.3832; 0.3333 0.3333 0.5086; 0.0000 0.0000 0.6265; 0.3333 0.3333 0.7224", "Ga": "0.0000 0.0000 0.3234; 0.6667 0.6667 0.4673", "Pt": "0.6667 0.6667 0.6743"}}, "run_times": ["r²SCAN+rVV10 relaxation in VASP, 7 runs (3 to 8 atoms): 111 to 757 s each on 8 vCPUs (AMD EPYC, Intel Xeon).", "rev-vdW-DF2 relaxation in VASP, 17 runs (3 to 8 atoms): 74 to 323 s each on 8 vCPUs (AMD EPYC, Intel Xeon).", "r²SCAN+rVV10 single point and bands in VASP, 2 runs (8 atoms): 170 to 371 s each on 16 vCPUs (AMD EPYC).", "r²SCAN+rVV10 single points in VASP (3 atoms): 351 s on 8 vCPUs (AMD EPYC).", "rev-vdW-DF2 single point and bands in VASP, 2 runs (8 atoms): 214 to 350 s each on 16 vCPUs (AMD EPYC, Intel Xeon).", "rev-vdW-DF2 single point and bands with spin–orbit coupling in VASP, 2 runs (8 atoms): 342 to 436 s each on 32 vCPUs (Intel Xeon).", "rev-vdW-DF2 single points in VASP (3 atoms): 74 s on 8 vCPUs (Intel Xeon).", "optB86b-vdW relaxation in VASP, 5 runs (3 to 8 atoms): 47 to 224 s each on 8 vCPUs (AMD EPYC, Intel Xeon).", "optB86b-vdW single point and bands in VASP, 2 runs (8 atoms): 189 to 193 s each on 16 vCPUs (AMD EPYC).", "optB86b-vdW single points in VASP (3 atoms): 130 s on 8 vCPUs (Intel Xeon).", "r²SCAN+rVV10 single points with spin in VASP, 2 runs (8 atoms): 370 to 711 s each on 8 vCPUs (AMD EPYC).", "r²SCAN+rVV10 single points of the layers, together and alone, in VASP, 2 runs (8 atoms): 268 to 625 s each on 8 vCPUs (AMD EPYC).", "HSE06-D3(BJ) single point in VASP, 2 runs (8 atoms): 988 to 1,173 s each on 32 vCPUs (AMD EPYC)."]}